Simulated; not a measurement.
{"material": "amorphous As₄₉Ge₅Se₃₆.₈S₉.₂", "family": "chalcogenide glasses", "design": {"Ge": 5, "As": 49, "Sb": 0, "Si": 0, "Ga": 0, "chalcogens": {"Se": 80, "S": 20}}, "nominal_atomic_percent": {"As": 49, "Ge": 5, "Se": 36.8, "S": 9.2}, "method": "One small cell of this glass, which a learned potential quenched from the melt. r²SCAN-D3 in the DFT code relaxed the atoms without spin, in a cell whose volume the potential had set, and HSE06 was run on the result. A gap lies between a cell's highest filled and lowest empty levels at Γ. The gap without tail states leaves about four orbitals per hundred atoms out of each band. The formation energy is from the elements' crystals, with no correction. The quench is many orders of magnitude faster than any real melt's, and the glass has no hydrogen or pores, so a deposited film may be denser or lighter. This composition may crystallise or unmix when it is really melted. In tests r²SCAN-D3 lowered the potential's resting cells by 20 to 75 meV/atom, so the potential's structures are approximate.", "check_against_measurements": "None of these values has been checked against measurements.", "atoms_in_the_cell": {"As": 40, "Ge": 4, "S": 8, "Se": 30}, "shows_crystalline_order": false, "formation_energy_ev_per_atom": -0.022, "r2scan_gap_ev": 1.137, "r2scan_gap_without_tail_states_ev": 1.645, "hse06_gap_ev": 1.548, "hse06_gap_without_tail_states_ev": 2.113, "relaxation": {"converged": true, "steps": 36, "energy_change_ev": -2.702, "largest_force_left_ev_per_angstrom": 0.041}, "structure_from_the_learned_potential": {"cubic_cell_side_angstrom": 13.417, "positions_angstrom": {"As": [[11.269, 10.39, 9.479], [11.163, 2.013, 11.296], [0.482, 8.788, 0.329], [3.902, 10.492, 2.959], [0.975, 1.209, 4.484], [9.563, 8.981, 6.115], [0.327, 4.522, 6.04], [7.102, 5.275, 1.909], [4.22, 11.715, 0.858], [1.636, 2.45, 6.593], [4.289, 5.242, 12.833], [5.373, 8.526, 2.464], [12.18, 11.435, 3.595], [9.415, 0.525, 2.897], [12.196, 11.958, 1.147], [3.003, 5.86, 10.782], [11.397, 9.1, 3.036], [10.352, 6.058, 13.077], [0.055, 12.835, 10.6], [0.077, 11.132, 8.706], [10.361, 12.32, 8.199], [11.138, 9.793, 0.684], [5.586, 3.493, 11.604], [5.008, 13.378, 8.618], [8.972, 4.646, 11.524], [8.66, 11.221, 6.769], [1.255, 7.514, 8.017], [3.289, 0.502, 1.649], [9.125, 8.385, 11.235], [11.159, 8.129, 7.764], [3.043, 9.371, 11.593], [7.565, 8.164, 7.363], [9.94, 2.85, 7.973], [7.156, 9.654, 3.785], [7.371, 10.326, 8.692], [3.92, 1.617, 11.643], [3.116, 3.772, 2.539], [6.408, 12.591, 1.592], [7.877, 2.312, 9.295], [4.389, 4.192, 9.518]], "Ge": [[8.212, 8.512, 0.222], [10.642, 3.689, 1.955], [8.927, 3.942, 4.86], [2.512, 5.445, 5.474]], "S": [[10.086, 12.084, 4.073], [10.713, 4.857, 3.859], [9.142, 4.692, 6.981], [12.515, 1.232, 9.637], [5.373, 13.414, 10.866], [11.195, 7.407, 11.484], [3.081, 7.215, 6.682], [2.962, 2.44, 9.751]], "Se": [[7.85, 6.485, 10.476], [2.919, 6.071, 3.22], [6.758, 4.705, 4.214], [0.419, 5.263, 8.318], [5.535, 1.414, 1.668], [2.421, 4.008, 0.214], [12.374, 12.295, 6.9], [0.981, 11.135, 0.781], [4.327, 7.772, 10.265], [12.13, 4.654, 0.372], [8.66, 7.122, 2.193], [9.017, 0.959, 10.919], [5.982, 8.577, 5.597], [8.414, 3.324, 1.212], [11.516, 1.522, 2.355], [3.731, 3.466, 6.004], [11.464, 11.863, 11.484], [8.961, 1.573, 5.036], [0.773, 8.997, 11.024], [5.832, 11.779, 3.934], [0.097, 8.089, 2.74], [7.186, 0.589, 7.752], [10.901, 4.131, 9.959], [5.13, 10.983, 8.185], [13.07, 8.303, 6.339], [0.838, 3.109, 3.023], [5.877, 8.805, 0.123], [8.926, 10.694, 0.825], [2.816, 8.161, 0.28], [3.117, 0.201, 4.041]]}}, "structure_relaxed_by_dft": {"cubic_cell_side_angstrom": 13.417, "positions_angstrom": {"As": [[11.444, 10.736, 9.57], [11.461, 2.06, 11.163], [0.501, 8.693, 0.396], [3.939, 10.429, 3.131], [0.521, 1.326, 4.55], [10.001, 9.016, 6.314], [0.235, 4.59, 6.228], [6.907, 5.596, 1.755], [4.042, 11.638, 0.995], [1.462, 2.426, 6.608], [4.294, 4.991, 12.992], [5.444, 8.523, 2.479], [12.465, 11.066, 3.753], [9.486, 0.059, 2.912], [12.461, 12.01, 1.462], [3.26, 5.594, 10.814], [11.325, 9.058, 2.83], [9.949, 5.786, 12.906], [0.641, 0.264, 10.143], [0.269, 11.459, 8.91], [10.611, 12.519, 8.038], [11.209, 10.104, 0.533], [5.672, 3.198, 11.877], [5.07, 13.064, 8.773], [8.951, 4.497, 11.0], [8.978, 11.239, 6.655], [1.628, 7.541, 8.098], [2.818, 0.296, 1.743], [9.074, 8.359, 11.35], [11.496, 8.585, 8.242], [2.826, 9.201, 11.475], [7.914, 8.154, 7.374], [9.537, 2.818, 7.84], [7.345, 9.593, 3.727], [7.761, 10.327, 8.618], [3.936, 1.437, 11.615], [2.797, 3.627, 2.478], [6.225, 12.71, 1.686], [7.886, 1.967, 9.544], [4.883, 4.068, 9.664]], "Ge": [[8.225, 8.691, 0.287], [10.272, 3.676, 1.973], [8.307, 3.644, 4.707], [2.45, 5.325, 5.411]], "S": [[10.883, 12.559, 4.467], [10.236, 4.537, 4.03], [7.984, 4.153, 6.847], [12.628, 1.765, 9.223], [5.434, 13.164, 10.995], [11.022, 7.328, 11.671], [3.136, 7.175, 6.42], [3.347, 2.368, 9.625]], "Se": [[7.625, 6.444, 10.705], [2.86, 5.94, 3.147], [6.369, 4.787, 3.928], [0.776, 5.309, 8.466], [5.053, 1.34, 1.762], [2.238, 3.907, 0.151], [12.76, 12.448, 6.91], [1.051, 11.142, 0.523], [4.326, 7.67, 10.322], [11.83, 4.778, 0.553], [8.683, 7.288, 2.252], [9.414, 0.706, 10.944], [6.375, 8.384, 5.516], [8.125, 3.637, 0.962], [11.09, 1.496, 1.792], [3.61, 3.286, 5.899], [12.793, 0.305, 12.184], [8.25, 1.255, 4.635], [0.65, 8.652, 10.893], [5.826, 11.788, 3.992], [0.118, 8.089, 2.782], [7.214, 0.371, 7.871], [10.566, 4.519, 9.22], [5.443, 10.771, 8.161], [13.333, 8.584, 6.697], [0.503, 3.129, 2.97], [5.891, 8.925, 0.125], [8.976, 10.881, 0.902], [2.767, 8.009, 0.282], [2.53, 0.033, 4.113]]}}, "run_times": ["a learned potential's quench at 0.5 K/ps in LAMMPS, 4 melts to a run, 4 runs (399 to 400 atoms): 4,590 to 7,887 s each on 4 vCPUs (AMD EPYC, Intel Xeon).", "a learned potential's quench of 6 small cells in LAMMPS (78 atoms): 218 s on 4 vCPUs (AMD EPYC).", "r²SCAN-D3 relaxation, 6 runs (78 to 82 atoms): 120 to 312 s each on 16 vCPUs (AMD EPYC, Intel Xeon).", "r²SCAN-D3 single point, 6 runs (78 to 82 atoms): 9 to 14 s each on 16 vCPUs (AMD EPYC, Intel Xeon).", "HSE06 single point, 6 runs (78 to 82 atoms): 27 to 51 s each on 16 vCPUs (AMD EPYC, Intel Xeon)."]}